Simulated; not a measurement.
{"formula": "BaZnGa3", "space_group": "I4mm", "property": "plasma frequency and Fermi velocity", "method": {"name": "r²SCAN", "program": "The DFT code and BoltzTraP2 26.3.1", "known_error": "In our tests on 28 metals, its plasma frequencies missed the measured ones by 13% in the median and were mostly too high, most of all in the magnets Fe and FeSn, at 1.7 and 2.6 times the measured."}, "notes": ["BoltzTraP2 interpolated the bands from 1183 irreducible k-points. The sums over the Fermi surface are at 300 K, without spin–orbit coupling. The plasma frequency is Drude's, unscreened. All electrons are taken to have one mean free path λ, which isn't calculated. Correlations that make electrons heavier are left out."], "values": {"plasma_frequency_eV": 5.52, "rms_fermi_velocity_1e5_m_per_s": 8.41, "resistivity_times_mean_free_path_1e-16_ohm_m2": 14.1, "lowest_plasma_frequency_eV": 4.33, "highest_plasma_frequency_eV": 6.02, "resistivity_times_mean_free_path_along_best_axis_1e-16_ohm_m2": 11.9, "resistivity_times_mean_free_path_along_worst_axis_1e-16_ohm_m2": 22.3}, "structure": {"cell": {"a": 4.494, "c": 10.939}, "sites": [["Ba", "2a", 0, 0, 0], ["Zn", "2a", 0, 0, 0.3791], ["Ga", "2a", 0, 0, 0.6198], ["Ga", "4b", 0, 0.5, 0.2537]], "relaxed_in": "r²SCAN", "starting_structure": "a guess, made by putting other elements into another crystal's structure, and relaxing or resizing it with learned potentials"}, "ground_state": {"method": "r²SCAN", "program": "dft", "energy_above_hull_meV_per_atom": 13, "magnetic_order": "none"}, "notes_on_the_results": {"notes": ["The plasma frequency is 6.02 eV in the ab plane and 4.33 along c, with a root mean square of 5.52. On their own k-mesh, these sums have 0.36 states per eV and atom at the Fermi level.", "The resistivity times λ is 11.9 × 10⁻¹⁶ Ω m² in the ab plane and 22.3 along c, with a harmonic mean of 14.1."]}, "run_times": {"this_property": ["r²SCAN single point with band energies, 5 runs (5 atoms, 400 k-points): from 14 s (bands at 89 k-points) to 31 s (bands at 320 k-points) on 4 vCPUs (AMD EPYC), summing to 1.9 min.", "r²SCAN single point with band energies, 2 runs (5 atoms, 400 k-points): 9 s (bands at 444 k-points) and 16 s (bands at 1,183 k-points) on 16 vCPUs (AMD EPYC).", "BoltzTraP2, band interpolation and Boltzmann transport, 4 runs (5 atoms, 4 bands): from 6 s (89 irreducible k-points) to 15 s (1,183 irreducible k-points) on 4 vCPUs (AMD EPYC), summing to 37 s.", "Together these used 17 vCPU-minutes."]}}